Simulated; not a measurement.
{"material": "P6₃/mmc GaSe(0001) on R-3m NaTlO₂(10-11)", "family": "junctions of semiconductors and insulators", "design": {"substrate": "NaTlO2", "film": "GaSe P6_3/mmc", "fit": 1}, "method": "One abrupt interface between two stoichiometric slabs in vacuum, at 0 K, with the film strained to the substrate. Indices are on the axes of each space group's standard setting. Each crystal was relaxed beforehand in r²SCAN+rVV10 in VASP. The learned potential PET-MAD ranked its faces and endings, and with D3 chose the arrangement, and but for magnetic metals and some other magnets set the film's thinning and inner displacements and each slab's far face, which DFT holds as they are. r²SCAN+rVV10 in our DFT code (PAW, 480 eV, dipole correction) relaxed up to 6 Å on each side of the interface, and the same atoms of each slab alone, for up to three pairs of endings. The values are those of the pair with the highest work of separation less the cost of its two cuts, which is the potential's less what the bare slabs gain in DFT. Band edges are those of the unstrained bulk crystals in HSE06, plus any spin–orbit shift from r²SCAN in VASP, lined up by the atoms' potentials in each slab's middle, and followed to the interface along any field there.", "check_against_measurements": {"summary": "The valence offsets were compared with published measurements on 103 pairs, whatever face was measured, and the conduction offsets on 40, many of them derived from measured gaps. They were 0.91 and 0.93 eV off (root mean square). Half of the valence offsets were within 0.38 eV, but 19 missed by over 1 eV, and the worst by 3.9 eV. Sorted afterwards, those with a face that is said to be made neutral by a partly filled plane, or with a warning of a field, did no better than predicting no change, and those with a gap of over 6 eV were about 1.2 eV off. The work and the dipole are unchecked. About a fifth of the library was added after this comparison: most of its magnets, ordered alloys and semimetals, every crystal of over 24 atoms, and those with Pr, Nd or a noble gas.", "properties": {"valence offset": {"bar": "missed, with a mean error in a change of 0.92 eV, against a bar of 0.35 and 1.76 for predicting no change", "least_change_taken_as_resolved": "0.95 eV"}, "conduction offset": {"bar": "missed, with a mean error in a change of 0.70 eV, against a bar of 0.35 and 1.42 for predicting no change", "least_change_taken_as_resolved": "0.95 eV"}}}, "known_limit": "Our DFT code often warns that a k-mesh, which is shifted off Γ, lacks the crystal's symmetry. For 107 bulk crystals with that warning, the HSE06 gaps were within 0.1 eV of VASP's. Its effect on the slabs is untested.", "warnings": ["Nothing tests how far the two crystals would react in time, or whether this interface could be grown. Other faces, endings or oxygen contents can give very different values."], "caution": "Some of these results are doubtful; see the notes after them.", "substrate": {"formula": "NaTlO2", "space_group": "R-3m", "lattice_lengths_A": [3.357, 3.357, 16.242], "face": "(10-11)", "cells_in_the_ending": 2, "outer_planes_before_relaxing": "Na, O₂ at 0.7 Å, Tl₂ at 1.4 Å, O₂ at 2.2 Å", "on_the_relaxed_bare_face": "each element's outermost atom lies at a depth of 0.0 Å for Na, 0.5 Å for O and 1.2 Å for Tl", "hse06_gap_eV": 1.83, "r2scan_rvv10_gap_without_spin_orbit_coupling_eV": 1.05, "spin_orbit_coupling_included": true, "bare_ionisation_energy_eV": 5.59, "bare_electron_affinity_eV": 3.76}, "film": {"formula": "GaSe", "space_group": "P6_3/mmc", "lattice_lengths_A": [3.757, 3.757, 16.024], "face": "(0001)", "cells_in_the_ending": 1, "outer_planes_before_relaxing": "Se, Ga at 1.2 Å", "on_the_relaxed_bare_face": "each element's outermost atom lies at a depth of 0.0 Å for Se and 1.2 Å for Ga", "note": "The lattice lengths are the unstrained crystal's, and the bare levels the strained film's.", "hse06_gap_eV": 1.79, "r2scan_rvv10_gap_without_spin_orbit_coupling_eV": 1.41, "spin_orbit_coupling_included": true, "bare_ionisation_energy_eV": 5.45, "bare_electron_affinity_eV": 3.66}, "fit": "6 cells of GaSe(0001) on 4 of NaTlO₂(10-11), with [1-210] along [2-31-1], in 73.8 Å² and 200 atoms; the film is strained by +2.1% and −1.4% in the plane and +0.0% along its normal", "values": {"valence_offset_eV": 0.49, "conduction_offset_eV": 0.46, "work_of_separation_J_per_m2": 0.29, "shortest_distance_across_A": 2.82, "interface_dipole_eV": 0.35, "alignment": "staggered (type II), with the lower conduction edge in NaTlO₂ and the higher valence edge in GaSe"}, "standard_errors": {}, "definitions": {"valence_offset_eV": "The film's valence edge less the substrate's.", "conduction_offset_eV": "The film's conduction edge less the substrate's.", "work_of_separation_J_per_m2": "The energy to part the interface into two relaxed slabs, with the film still strained.", "shortest_distance_across_A": "The shortest distance between an atom of the substrate and one of the film.", "interface_dipole_eV": "How far joining raises the film's levels against the substrate's, from where a common vacuum level puts them."}, "search": ["the learned potential PET-MAD, with D3's dispersion, relaxed 32 placings, and has a work of separation of 0.33 J/m² for this one", "NaTlO₂(10-11) is made neutral by a partly filled outer plane, and ends, before relaxing and in 2 cells of its face, in Na, O₂ at 0.7 Å, Tl₂ at 1.4 Å, O₂ at 2.2 Å", "GaSe ends, before relaxing and in one cell of its face, in Se, Ga at 1.2 Å"], "other_endings": [], "bonding": "shortest distance across 2.82 Å (Se–Na, the film's atom first); contacts within 1.17 times their covalent radii and 0.7 Å of both atoms' shortest: Se–Na 2.7 per nm² at 2.82–3.02 Å", "structure": {"cell_A": [[-5.035, -5.5, 0.0], [8.391, -5.5, 0.0], [0.0, 0.0, 60.48]], "symbols": "Na O O Tl Tl O O Na Na O O Tl Tl O O Na Na O O Tl Tl O O Na Na O O Tl Tl O O Na Na O O Tl Tl O O Na Na O O Tl Tl O O Na Na O O Tl Tl O O Na Na O O Tl Tl O O Na Na O O Tl Tl O O Na Na O O Tl Tl O O Na Na O O Tl Tl O O Na Na O O Tl Tl O O Na Na O O Tl Tl O O Na Na O O Tl Tl O O Na Na O O Tl Tl O O Na Na O O Tl Tl O O Na Se Ga Ga Se Se Ga Ga Se Se Ga Ga Se Se Ga Ga Se Se Ga Ga Se Se Ga Ga Se Se Ga Ga Se Se Ga Ga Se Se Ga Ga Se Se Ga Ga Se Se Ga Ga Se Se Ga Ga Se Se Ga Ga Se Se Ga Ga Se Se Ga Ga Se Se Ga Ga Se Se Ga Ga Se Se Ga Ga Se", "substrate_atoms": 128, "positions_from_the_learned_potential_A": [[-0.05, -3.79, 7.37], [3.26, -7.84, 7.95], [-1.61, -2.27, 7.89], [5.02, -6.75, 8.6], [0.01, -1.02, 8.67], [-0.04, -5.15, 9.24], [-3.3, -5.24, 9.37], [3.37, -9.07, 10.06], [-1.7, -3.59, 10.04], [5.05, -7.49, 10.79], [-0.02, -1.95, 10.8], [6.7, -6.08, 11.48], [3.36, -6.09, 11.5], [3.35, -10.19, 12.21], [-1.67, -4.7, 12.22], [5.03, -8.57, 12.92], [0.0, -3.07, 12.92], [6.71, -6.96, 13.62], [3.36, -6.96, 13.62], [0.0, -0.07, 14.35], [5.03, -5.57, 14.35], [-3.36, -4.17, 15.09], [0.0, -4.17, 15.09], [-1.68, -2.56, 15.78], [3.36, -8.06, 15.78], [0.0, -0.95, 16.48], [5.03, -6.45, 16.48], [-3.36, -5.05, 17.22], [0.0, -5.05, 17.22], [-1.68, -3.66, 17.95], [3.36, -9.16, 17.95], [0.0, -2.05, 18.65], [5.03, -7.55, 18.65], [3.36, -5.94, 19.34], [6.71, -5.94, 19.34], [-1.68, -4.54, 20.08], [3.36, -10.04, 20.08], [0.0, -3.15, 20.81], [5.03, -8.65, 20.81], [3.36, -7.04, 21.51], [6.71, -7.04, 21.51], [-1.68, -5.42, 22.2], [3.36, -10.92, 22.2], [0.0, -4.03, 22.94], [-3.36, -4.03, 22.94], [3.36, -8.14, 23.67], [-1.68, -2.64, 23.67], [5.03, -6.52, 24.37], [0.0, -1.02, 24.37], [-0.01, -4.9, 25.08], [-3.35, -4.91, 25.08], [3.35, -9.0, 25.8], [-1.67, -3.52, 25.81], [5.06, -7.65, 26.5], [-0.01, -2.11, 26.51], [6.74, -6.01, 27.24], [3.34, -6.04, 27.21], [3.29, -9.86, 27.94], [-1.66, -4.45, 28.04], [5.04, -8.6, 28.64], [0.04, -2.87, 28.7], [6.68, -7.33, 29.39], [3.48, -7.27, 29.33], [-1.59, -5.82, 29.9], [1.63, -9.29, 7.37], [1.59, -2.34, 7.95], [0.06, -7.77, 7.89], [-1.69, -6.75, 8.6], [1.69, -6.52, 8.67], [6.68, -5.15, 9.24], [3.41, -5.24, 9.37], [1.7, -3.57, 10.06], [5.02, -3.59, 10.04], [-1.66, -7.49, 10.79], [1.65, -7.45, 10.8], [-0.01, -6.08, 11.48], [-3.35, -6.09, 11.5], [1.67, -4.69, 12.21], [5.05, -4.7, 12.22], [3.36, -3.07, 12.92], [1.68, -8.57, 12.92], [0.0, -6.96, 13.62], [1.68, -1.46, 13.62], [1.68, -5.57, 14.35], [-1.68, -5.57, 14.35], [3.36, -4.17, 15.09], [1.68, -9.67, 15.09], [0.0, -8.06, 15.78], [1.68, -2.56, 15.78], [1.68, -6.45, 16.48], [-1.68, -6.45, 16.48], [3.36, -5.05, 17.22], [6.71, -5.05, 17.22], [5.03, -3.66, 17.95], [1.68, -3.66, 17.95], [1.68, -7.55, 18.65], [-1.68, -7.55, 18.65], [-3.36, -5.94, 19.34], [0.0, -5.94, 19.34], [5.03, -4.54, 20.08], [1.68, -4.54, 20.08], [1.68, -8.65, 20.81], [3.36, -3.15, 20.81], [1.68, -1.54, 21.51], [0.0, -7.04, 21.51], [5.03, -5.42, 22.2], [1.68, -5.42, 22.2], [1.68, -9.53, 22.94], [3.36, -4.03, 22.94], [1.68, -2.64, 23.67], [0.0, -8.14, 23.67], [-1.68, -6.52, 24.37], [1.68, -6.52, 24.37], [6.71, -4.9, 25.07], [3.36, -4.9, 25.08], [1.67, -3.5, 25.79], [5.04, -3.51, 25.8], [-1.66, -7.64, 26.5], [1.67, -7.61, 26.5], [0.02, -6.01, 27.25], [-3.37, -6.03, 27.24], [1.61, -4.36, 27.93], [5.05, -4.43, 27.98], [3.36, -3.08, 28.62], [1.72, -8.36, 28.69], [-0.02, -7.35, 29.4], [1.79, -1.78, 29.37], [5.14, -5.78, 29.78], [3.36, -2.73, 53.11], [1.8, -1.2, 51.95], [1.8, -1.2, 49.51], [3.36, -2.73, 48.36], [1.81, -1.2, 45.09], [3.37, -2.73, 43.93], [3.38, -2.73, 41.5], [1.81, -1.2, 40.34], [3.36, -2.73, 37.07], [1.8, -1.21, 35.92], [1.77, -1.23, 33.48], [3.36, -2.74, 32.33], [1.96, -9.15, 53.11], [0.4, -7.62, 51.95], [0.4, -7.62, 49.51], [1.96, -9.15, 48.36], [0.41, -7.62, 45.09], [1.97, -9.15, 43.93], [1.98, -9.15, 41.5], [0.41, -7.62, 40.34], [1.97, -9.15, 37.07], [0.41, -7.62, 35.91], [0.4, -7.61, 33.45], [1.95, -9.17, 32.29], [-2.79, -4.57, 53.11], [4.04, -8.54, 51.95], [4.04, -8.53, 49.51], [-2.79, -4.56, 48.36], [4.05, -8.53, 45.09], [-2.78, -4.56, 43.93], [-2.78, -4.57, 41.5], [4.05, -8.54, 40.34], [-2.79, -4.57, 37.07], [4.03, -8.55, 35.93], [4.0, -8.56, 33.48], [-2.79, -4.57, 32.35], [0.85, -5.48, 53.11], [-0.72, -3.95, 51.95], [-0.72, -3.95, 49.51], [0.84, -5.48, 48.36], [-0.71, -3.95, 45.09], [0.86, -5.48, 43.93], [0.86, -5.48, 41.5], [-0.7, -3.95, 40.34], [0.85, -5.48, 37.07], [-0.71, -3.95, 35.92], [-0.69, -3.93, 33.48], [0.84, -5.48, 32.29], [4.48, -6.4, 53.11], [2.92, -4.87, 51.95], [2.92, -4.87, 49.51], [4.48, -6.4, 48.36], [2.93, -4.87, 45.09], [4.49, -6.4, 43.93], [4.5, -6.4, 41.5], [2.93, -4.87, 40.34], [4.48, -6.4, 37.07], [2.91, -4.86, 35.94], [2.87, -4.84, 33.51], [4.47, -6.39, 32.45], [-0.27, -1.82, 53.11], [6.55, -5.79, 51.95], [6.55, -5.78, 49.51], [-0.27, -1.81, 48.36], [6.56, -5.78, 45.09], [-0.26, -1.81, 43.93], [-0.26, -1.82, 41.5], [6.57, -5.79, 40.34], [-0.27, -1.82, 37.07], [6.57, -5.78, 35.93], [6.59, -5.8, 33.51], [-0.27, -1.81, 32.29]], "relaxed_positions_A": [[-0.05, -3.79, 7.37], [3.26, -7.84, 7.95], [-1.61, -2.27, 7.89], [5.02, -6.75, 8.6], [0.01, -1.02, 8.67], [-0.04, -5.15, 9.24], [-3.3, -5.24, 9.37], [3.37, -9.07, 10.06], [-1.7, -3.59, 10.04], [5.05, -7.49, 10.79], [-0.02, -1.95, 10.8], [6.7, -6.08, 11.48], [3.36, -6.09, 11.5], [3.35, -10.19, 12.21], [-1.67, -4.7, 12.22], [5.03, -8.57, 12.92], [0.0, -3.07, 12.92], [6.71, -6.96, 13.62], [3.36, -6.96, 13.62], [0.0, -0.07, 14.35], [5.03, -5.57, 14.35], [-3.36, -4.17, 15.09], [0.0, -4.17, 15.09], [-1.68, -2.56, 15.78], [3.36, -8.06, 15.78], [0.0, -0.95, 16.48], [5.03, -6.45, 16.48], [-3.36, -5.05, 17.22], [0.0, -5.05, 17.22], [-1.68, -3.66, 17.95], [3.36, -9.16, 17.95], [0.0, -2.05, 18.65], [5.03, -7.55, 18.65], [3.36, -5.94, 19.34], [6.71, -5.94, 19.34], [-1.68, -4.54, 20.08], [3.36, -10.04, 20.08], [0.0, -3.15, 20.81], [5.03, -8.65, 20.81], [3.36, -7.04, 21.51], [6.71, -7.04, 21.51], [-1.68, -5.42, 22.2], [3.36, -10.92, 22.2], [0.0, -4.03, 22.94], [-3.36, -4.03, 22.94], [3.36, -8.14, 23.67], [-1.68, -2.64, 23.67], [5.03, -6.52, 24.37], [0.0, -1.02, 24.37], [-0.01, -4.9, 25.08], [-3.35, -4.91, 25.08], [3.35, -9.0, 25.8], [-1.67, -3.52, 25.81], [5.06, -7.66, 26.51], [-0.01, -2.12, 26.52], [6.75, -6.01, 27.23], [3.34, -6.03, 27.22], [3.29, -9.86, 27.93], [-1.66, -4.45, 28.03], [5.04, -8.6, 28.64], [0.04, -2.87, 28.7], [6.69, -7.35, 29.4], [3.48, -7.27, 29.36], [-1.59, -5.82, 29.88], [1.63, -9.29, 7.37], [1.59, -2.34, 7.95], [0.06, -7.77, 7.89], [-1.69, -6.75, 8.6], [1.69, -6.52, 8.67], [6.68, -5.15, 9.24], [3.41, -5.24, 9.37], [1.7, -3.57, 10.06], [5.02, -3.59, 10.04], [-1.66, -7.49, 10.79], [1.65, -7.45, 10.8], [-0.01, -6.08, 11.48], [-3.35, -6.09, 11.5], [1.67, -4.69, 12.21], [5.05, -4.7, 12.22], [3.36, -3.07, 12.92], [1.68, -8.57, 12.92], [0.0, -6.96, 13.62], [1.68, -1.46, 13.62], [1.68, -5.57, 14.35], [-1.68, -5.57, 14.35], [3.36, -4.17, 15.09], [1.68, -9.67, 15.09], [0.0, -8.06, 15.78], [1.68, -2.56, 15.78], [1.68, -6.45, 16.48], [-1.68, -6.45, 16.48], [3.36, -5.05, 17.22], [6.71, -5.05, 17.22], [5.03, -3.66, 17.95], [1.68, -3.66, 17.95], [1.68, -7.55, 18.65], [-1.68, -7.55, 18.65], [-3.36, -5.94, 19.34], [0.0, -5.94, 19.34], [5.03, -4.54, 20.08], [1.68, -4.54, 20.08], [1.68, -8.65, 20.81], [3.36, -3.15, 20.81], [1.68, -1.54, 21.51], [0.0, -7.04, 21.51], [5.03, -5.42, 22.2], [1.68, -5.42, 22.2], [1.68, -9.53, 22.94], [3.36, -4.03, 22.94], [1.68, -2.64, 23.67], [0.0, -8.14, 23.67], [-1.68, -6.52, 24.37], [1.68, -6.52, 24.37], [6.71, -4.9, 25.07], [3.36, -4.9, 25.08], [1.67, -3.5, 25.79], [5.04, -3.51, 25.8], [-1.66, -7.65, 26.51], [1.67, -7.61, 26.51], [0.03, -6.01, 27.25], [-3.37, -6.03, 27.24], [1.61, -4.36, 27.93], [5.05, -4.43, 27.98], [3.36, -3.08, 28.62], [1.72, -8.36, 28.69], [-0.02, -7.36, 29.42], [1.79, -1.78, 29.39], [5.14, -5.78, 29.77], [3.36, -2.73, 53.1], [1.8, -1.2, 51.95], [1.8, -1.2, 49.51], [3.36, -2.73, 48.36], [1.81, -1.2, 45.08], [3.37, -2.73, 43.93], [3.38, -2.73, 41.5], [1.81, -1.2, 40.34], [3.36, -2.73, 37.07], [1.8, -1.2, 35.91], [1.77, -1.23, 33.48], [3.36, -2.74, 32.32], [1.96, -9.15, 53.1], [0.4, -7.62, 51.95], [0.4, -7.62, 49.51], [1.96, -9.15, 48.36], [0.41, -7.62, 45.08], [1.97, -9.15, 43.93], [1.98, -9.15, 41.5], [0.41, -7.62, 40.34], [1.96, -9.15, 37.07], [0.4, -7.62, 35.9], [0.39, -7.62, 33.45], [1.95, -9.17, 32.3], [-2.79, -4.57, 53.1], [4.04, -8.54, 51.95], [4.04, -8.53, 49.51], [-2.79, -4.56, 48.36], [4.05, -8.53, 45.08], [-2.78, -4.56, 43.93], [-2.78, -4.57, 41.5], [4.05, -8.54, 40.34], [-2.79, -4.57, 37.07], [4.03, -8.54, 35.92], [4.0, -8.56, 33.48], [-2.79, -4.57, 32.36], [0.84, -5.48, 53.1], [-0.72, -3.95, 51.95], [-0.72, -3.95, 49.51], [0.84, -5.48, 48.36], [-0.71, -3.95, 45.08], [0.86, -5.48, 43.93], [0.86, -5.48, 41.5], [-0.71, -3.95, 40.34], [0.85, -5.48, 37.07], [-0.72, -3.95, 35.92], [-0.69, -3.93, 33.48], [0.84, -5.48, 32.3], [4.48, -6.4, 53.1], [2.92, -4.87, 51.95], [2.92, -4.87, 49.51], [4.48, -6.4, 48.36], [2.93, -4.87, 45.08], [4.49, -6.4, 43.93], [4.49, -6.4, 41.5], [2.93, -4.87, 40.34], [4.48, -6.4, 37.07], [2.91, -4.86, 35.93], [2.88, -4.84, 33.51], [4.47, -6.39, 32.45], [-0.27, -1.82, 53.1], [6.55, -5.79, 51.95], [6.55, -5.78, 49.51], [-0.27, -1.81, 48.36], [6.56, -5.78, 45.08], [-0.26, -1.81, 43.93], [-0.26, -1.82, 41.5], [6.57, -5.79, 40.34], [-0.27, -1.82, 37.07], [6.57, -5.78, 35.93], [6.59, -5.8, 33.51], [-0.28, -1.81, 32.29]], "largest_force_eV_per_A": 0.03}, "notes_on_the_results": {"warnings": ["NaTlO₂'s bare levels, and so the dipole, are those of its partly filled plane, and may be far from a real surface's. So may the line-up, where the crystals hardly bond."]}, "run_times": ["structure search with the learned potential PET-MAD and D3 (200 atoms): 259 s on 16 vCPUs (Intel Xeon).", "r²SCAN+rVV10 potentials and edges of a bulk crystal in our DFT code, 2 runs (4 to 8 atoms): 7 to 12 s each on 16 vCPUs (AMD EPYC, Intel Xeon).", "HSE06 band edges of a bulk crystal in our DFT code, 2 runs (4 to 8 atoms): 7 s each on 16 vCPUs (AMD EPYC).", "r²SCAN+rVV10 relaxation of a slab in our DFT code, 3 runs (72 to 200 atoms): 35 to 356 s each on 16 vCPUs (AMD EPYC, Intel Xeon).", "r²SCAN+rVV10 single point of a slab in our DFT code, 3 runs (72 to 200 atoms): 42 to 367 s each on 16 vCPUs (AMD EPYC, Intel Xeon)."]}